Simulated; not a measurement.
{"series": "On oxides, SOF₂ hands one F to a metal atom, while the rest of it bonds to an O atom", "what_changes": "the surface", "about": "These values are gathered from the members' own records, and the series may have further members that aren't given here. A pair of members is compared in the methods that have both. The methods disagree on it if two put it in opposite orders, each by more than any stated margin, and it's otherwise too close to tell if one is within that margin. Signs are counted likewise. A percentage is null where the mean size is within the margin. Agreement between methods doesn't show that they're right.", "quantities": [{"quantity": "the barrier from the lowest earlier minimum on the surface to the saddle, in eV", "methods_and_checks": [{"for": ["amorphous SiO₂ with 1.4 free OH per nm²"], "about": "A model of a step in thermal atomic layer etching. Materials and reagents are varied systematically, so this pair needn't be a known or workable etch. A star marks what is bound to the surface. Each gas is the one written molecule, though some would condense or form dimers, as those of Al and Ga do strongly. Plane-wave PAW DFT on slabs in the DFT code, with no zero-point terms. A learned potential proposed the structures, r²SCAN+rVV10 converged them, and any other method is a single point on those. This sort of step hasn't been checked against measurements on surfaces. RPBE has no dispersion term, so can put a state that dispersion binds, as it does a large adsorbed molecule, far too high. The methods' agreement is therefore also counted without it. A value “on a cluster” is a hybrid's on the slab, corrected to the named method on a cluster that is cut from it, and so isn't independent of that hybrid's. A search with twice the effort and another seed led DFT to a highest saddle or a product over 0.1 eV lower in 8 of 28 repeated cases (by up to 1.19 eV), and to another sort of outcome in 3. On bare oxides alone, it found a lower one in 4 of 7. Products in which the halogen has also taken the site of one of the surface's O weren't sought, so the series leave out the few that turned up. "}, {"for": ["bare MgO(100)", "bare bixbyite In₂O₃(111)", "bare monoclinic HfO₂(-111)", "bare wurtzite ZnO(10-10)", "bare α-MoO₃(010)"], "about": "A model of a step in thermal atomic layer etching. Materials and reagents are varied systematically, so this pair needn't be a known or workable etch. A star marks what is bound to the surface. Each gas is the one written molecule, though some would condense or form dimers, as those of Al and Ga do strongly. Plane-wave PAW DFT on slabs in the DFT code, with no zero-point terms. A learned potential proposed the structures, r²SCAN+rVV10 converged them, and any other method is a single point on those. This sort of step hasn't been checked against measurements on surfaces. RPBE has no dispersion term, so can put a state that dispersion binds, as it does a large adsorbed molecule, far too high. The methods' agreement is therefore also counted without it. A search with twice the effort and another seed led DFT to a highest saddle or a product over 0.1 eV lower in 8 of 28 repeated cases (by up to 1.19 eV), and to another sort of outcome in 3. On bare oxides alone, it found a lower one in 4 of 7. Products in which the halogen has also taken the site of one of the surface's O weren't sought, so the series leave out the few that turned up. "}], "members": [{"member": "amorphous SiO₂ with 1.4 free OH per nm²", "note": "O* + SOF₂ → O–SOF* + F*. S goes to a bridging O of the same Si atom. The reacting Si is in a strained three-membered ring, so it's probably more reactive than most of a silica surface. It's on the prepared surface, which can rebuild to a lower form. Its own record lists a doubt.", "r²SCAN+rVV10": 1.26, "CCSD(T) on a cluster": 1.56, "HSE06-D3(BJ)": 1.49, "rev-vdW-DF2": 1.19, "RPBE": 1.37, "ωB97M-V": 1.47}, {"member": "bare MgO(100)", "note": "O* + SOF₂ → O–SOF* + F*. S goes to a bridging O of the same Mg atom. The S–O bond forms before the path's start. Any barrier on the way into that adduct is unknown. Other bonds have also changed by the path's end. Another bond has changed by its saddle, so its barrier may be partly another reaction's. The gap all but closes on the way. Its path's highest saddle is another motion's."}, {"member": "bare bixbyite In₂O₃(111)", "note": "No reliable value was found."}, {"member": "bare monoclinic HfO₂(-111)", "note": "O* + SOF₂ → O–SOF* + F*. S goes to a bridging O of the same Hf atom. The S–O bond forms before the path's start. DFT relaxed the hovering gas straight into that adduct.", "r²SCAN+rVV10": 0.02, "HSE06-D3(BJ)": 0.06, "rev-vdW-DF2": 0.01, "RPBE": 0.04, "ωB97M-V": 0.06}, {"member": "bare wurtzite ZnO(10-10)", "note": "O* + SOF₂ → O–SOF* + F*. S goes to a bridging O of the same Zn atom.", "r²SCAN+rVV10": 0.43, "HSE06-D3(BJ)": 0.56, "rev-vdW-DF2": 0.41, "RPBE": 0.55, "ωB97M-V": 0.57}, {"member": "bare α-MoO₃(010)", "note": "O* + SOF₂ → O–SOF* + F*. S goes to a terminal O of the same Mo atom. HSE06-D3(BJ) is less sure here. Its own record lists a doubt.", "r²SCAN+rVV10": 1.61, "HSE06-D3(BJ)": 1.98, "rev-vdW-DF2": 1.49, "RPBE": 1.86, "ωB97M-V": 2.03}], "agreement": {"margin": 0.03, "all methods but CCSD(T) on a cluster and RPBE": {"on_each_member's_sign": {"agree": 3, "disagree": 0, "too_close_to_tell": 1}, "on_each_pair's_order": {"agree": 6, "disagree": 0}}, "all methods": {"on_each_member's_sign": {"agree": 3, "disagree": 0, "too_close_to_tell": 1}, "on_each_pair's_order": {"agree": 6, "disagree": 0}}, "HSE06-D3(BJ) against r²SCAN+rVV10": {"on_each_member's_sign": {"agree": 3, "disagree": 0, "too_close_to_tell": 1}, "on_each_pair's_order": {"agree": 6, "disagree": 0}, "mean_difference": 0.192, "mean_absolute_difference_as_percent_of_the_mean_size": 23.2, "mean_absolute_difference_in_changes_between_members_as_percent_of_their_mean_size": 19.5}, "rev-vdW-DF2 against r²SCAN+rVV10": {"on_each_member's_sign": {"agree": 3, "disagree": 0, "too_close_to_tell": 1}, "on_each_pair's_order": {"agree": 6, "disagree": 0}, "mean_difference": -0.055, "mean_absolute_difference_as_percent_of_the_mean_size": 6.6, "mean_absolute_difference_in_changes_between_members_as_percent_of_their_mean_size": 6.8}, "ωB97M-V against r²SCAN+rVV10": {"on_each_member's_sign": {"agree": 3, "disagree": 0, "too_close_to_tell": 1}, "on_each_pair's_order": {"agree": 6, "disagree": 0}, "mean_difference": 0.202, "mean_absolute_difference_as_percent_of_the_mean_size": 24.4, "mean_absolute_difference_in_changes_between_members_as_percent_of_their_mean_size": 21.6}, "RPBE against r²SCAN+rVV10": {"on_each_member's_sign": {"agree": 3, "disagree": 0, "too_close_to_tell": 1}, "on_each_pair's_order": {"agree": 6, "disagree": 0}, "mean_difference": 0.125, "mean_absolute_difference_as_percent_of_the_mean_size": 15.1, "mean_absolute_difference_in_changes_between_members_as_percent_of_their_mean_size": 12.5}}}, {"quantity": "the largest rise on the whole way from the reactants to the products, any desorption included, in eV", "methods_and_checks": [{"for": ["amorphous SiO₂ with 1.4 free OH per nm²"], "about": "A model of a step in thermal atomic layer etching. Materials and reagents are varied systematically, so this pair needn't be a known or workable etch. A star marks what is bound to the surface. Each gas is the one written molecule, though some would condense or form dimers, as those of Al and Ga do strongly. Plane-wave PAW DFT on slabs in the DFT code, with no zero-point terms. A learned potential proposed the structures, r²SCAN+rVV10 converged them, and any other method is a single point on those. This sort of step hasn't been checked against measurements on surfaces. RPBE has no dispersion term, so can put a state that dispersion binds, as it does a large adsorbed molecule, far too high. The methods' agreement is therefore also counted without it. A value “on a cluster” is a hybrid's on the slab, corrected to the named method on a cluster that is cut from it, and so isn't independent of that hybrid's. A search with twice the effort and another seed led DFT to a highest saddle or a product over 0.1 eV lower in 8 of 28 repeated cases (by up to 1.19 eV), and to another sort of outcome in 3. On bare oxides alone, it found a lower one in 4 of 7. Products in which the halogen has also taken the site of one of the surface's O weren't sought, so the series leave out the few that turned up. "}, {"for": ["bare MgO(100)", "bare bixbyite In₂O₃(111)", "bare monoclinic HfO₂(-111)", "bare wurtzite ZnO(10-10)", "bare α-MoO₃(010)"], "about": "A model of a step in thermal atomic layer etching. Materials and reagents are varied systematically, so this pair needn't be a known or workable etch. A star marks what is bound to the surface. Each gas is the one written molecule, though some would condense or form dimers, as those of Al and Ga do strongly. Plane-wave PAW DFT on slabs in the DFT code, with no zero-point terms. A learned potential proposed the structures, r²SCAN+rVV10 converged them, and any other method is a single point on those. This sort of step hasn't been checked against measurements on surfaces. RPBE has no dispersion term, so can put a state that dispersion binds, as it does a large adsorbed molecule, far too high. The methods' agreement is therefore also counted without it. A search with twice the effort and another seed led DFT to a highest saddle or a product over 0.1 eV lower in 8 of 28 repeated cases (by up to 1.19 eV), and to another sort of outcome in 3. On bare oxides alone, it found a lower one in 4 of 7. Products in which the halogen has also taken the site of one of the surface's O weren't sought, so the series leave out the few that turned up. "}], "members": [{"member": "amorphous SiO₂ with 1.4 free OH per nm²", "note": "O* + SOF₂ → O–SOF* + F*. S goes to a bridging O of the same Si atom. The reacting Si is in a strained three-membered ring, so it's probably more reactive than most of a silica surface. It's on the prepared surface, which can rebuild to a lower form. Its own record lists a doubt.", "r²SCAN+rVV10": 1.26, "CCSD(T) on a cluster": 1.56, "HSE06-D3(BJ)": 1.49, "rev-vdW-DF2": 1.19, "RPBE": 1.53, "ωB97M-V": 1.47}, {"member": "bare MgO(100)", "note": "O* + SOF₂ → O–SOF* + F*. S goes to a bridging O of the same Mg atom. The S–O bond forms before the path's start. Any barrier on the way into that adduct is unknown. Other bonds have also changed by the path's end. Another bond has changed by its saddle, so its barrier may be partly another reaction's. The gap all but closes on the way. Its path's highest saddle is another motion's."}, {"member": "bare bixbyite In₂O₃(111)", "note": "No reliable value was found."}, {"member": "bare monoclinic HfO₂(-111)", "note": "O* + SOF₂ → O–SOF* + F*. S goes to a bridging O of the same Hf atom. The S–O bond forms before the path's start. DFT relaxed the hovering gas straight into that adduct.", "r²SCAN+rVV10": 0.02, "HSE06-D3(BJ)": 0.06, "rev-vdW-DF2": 0.01, "RPBE": 0.18, "ωB97M-V": 0.06}, {"member": "bare wurtzite ZnO(10-10)", "note": "O* + SOF₂ → O–SOF* + F*. S goes to a bridging O of the same Zn atom.", "r²SCAN+rVV10": 0.43, "HSE06-D3(BJ)": 0.56, "rev-vdW-DF2": 0.41, "RPBE": 0.55, "ωB97M-V": 0.57}, {"member": "bare α-MoO₃(010)", "note": "O* + SOF₂ → O–SOF* + F*. S goes to a terminal O of the same Mo atom. HSE06-D3(BJ) is less sure here. Its own record lists a doubt.", "r²SCAN+rVV10": 1.61, "HSE06-D3(BJ)": 1.98, "rev-vdW-DF2": 1.49, "RPBE": 2.16, "ωB97M-V": 2.03}], "agreement": {"margin": 0.03, "all methods but CCSD(T) on a cluster and RPBE": {"on_each_member's_sign": {"agree": 3, "disagree": 0, "too_close_to_tell": 1}, "on_each_pair's_order": {"agree": 6, "disagree": 0}}, "all methods": {"on_each_member's_sign": {"agree": 3, "disagree": 0, "too_close_to_tell": 1}, "on_each_pair's_order": {"agree": 6, "disagree": 0}}, "HSE06-D3(BJ) against r²SCAN+rVV10": {"on_each_member's_sign": {"agree": 3, "disagree": 0, "too_close_to_tell": 1}, "on_each_pair's_order": {"agree": 6, "disagree": 0}, "mean_difference": 0.192, "mean_absolute_difference_as_percent_of_the_mean_size": 23.2, "mean_absolute_difference_in_changes_between_members_as_percent_of_their_mean_size": 19.5}, "rev-vdW-DF2 against r²SCAN+rVV10": {"on_each_member's_sign": {"agree": 3, "disagree": 0, "too_close_to_tell": 1}, "on_each_pair's_order": {"agree": 6, "disagree": 0}, "mean_difference": -0.055, "mean_absolute_difference_as_percent_of_the_mean_size": 6.6, "mean_absolute_difference_in_changes_between_members_as_percent_of_their_mean_size": 6.8}, "ωB97M-V against r²SCAN+rVV10": {"on_each_member's_sign": {"agree": 3, "disagree": 0, "too_close_to_tell": 1}, "on_each_pair's_order": {"agree": 6, "disagree": 0}, "mean_difference": 0.202, "mean_absolute_difference_as_percent_of_the_mean_size": 24.4, "mean_absolute_difference_in_changes_between_members_as_percent_of_their_mean_size": 21.6}, "RPBE against r²SCAN+rVV10": {"on_each_member's_sign": {"agree": 3, "disagree": 0, "too_close_to_tell": 1}, "on_each_pair's_order": {"agree": 6, "disagree": 0}, "mean_difference": 0.275, "mean_absolute_difference_as_percent_of_the_mean_size": 33.1, "mean_absolute_difference_in_changes_between_members_as_percent_of_their_mean_size": 25.0}}}, {"quantity": "the saddle's energy from the gas, in eV", "methods_and_checks": [{"for": ["amorphous SiO₂ with 1.4 free OH per nm²"], "about": "A model of a step in thermal atomic layer etching. Materials and reagents are varied systematically, so this pair needn't be a known or workable etch. A star marks what is bound to the surface. Each gas is the one written molecule, though some would condense or form dimers, as those of Al and Ga do strongly. Plane-wave PAW DFT on slabs in the DFT code, with no zero-point terms. A learned potential proposed the structures, r²SCAN+rVV10 converged them, and any other method is a single point on those. This sort of step hasn't been checked against measurements on surfaces. RPBE has no dispersion term, so can put a state that dispersion binds, as it does a large adsorbed molecule, far too high. The methods' agreement is therefore also counted without it. A value “on a cluster” is a hybrid's on the slab, corrected to the named method on a cluster that is cut from it, and so isn't independent of that hybrid's. A search with twice the effort and another seed led DFT to a highest saddle or a product over 0.1 eV lower in 8 of 28 repeated cases (by up to 1.19 eV), and to another sort of outcome in 3. On bare oxides alone, it found a lower one in 4 of 7. Products in which the halogen has also taken the site of one of the surface's O weren't sought, so the series leave out the few that turned up. "}, {"for": ["bare MgO(100)", "bare bixbyite In₂O₃(111)", "bare monoclinic HfO₂(-111)", "bare wurtzite ZnO(10-10)", "bare α-MoO₃(010)"], "about": "A model of a step in thermal atomic layer etching. Materials and reagents are varied systematically, so this pair needn't be a known or workable etch. A star marks what is bound to the surface. Each gas is the one written molecule, though some would condense or form dimers, as those of Al and Ga do strongly. Plane-wave PAW DFT on slabs in the DFT code, with no zero-point terms. A learned potential proposed the structures, r²SCAN+rVV10 converged them, and any other method is a single point on those. This sort of step hasn't been checked against measurements on surfaces. RPBE has no dispersion term, so can put a state that dispersion binds, as it does a large adsorbed molecule, far too high. The methods' agreement is therefore also counted without it. A search with twice the effort and another seed led DFT to a highest saddle or a product over 0.1 eV lower in 8 of 28 repeated cases (by up to 1.19 eV), and to another sort of outcome in 3. On bare oxides alone, it found a lower one in 4 of 7. Products in which the halogen has also taken the site of one of the surface's O weren't sought, so the series leave out the few that turned up. "}], "members": [{"member": "amorphous SiO₂ with 1.4 free OH per nm²", "note": "O* + SOF₂ → O–SOF* + F*. S goes to a bridging O of the same Si atom. The reacting Si is in a strained three-membered ring, so it's probably more reactive than most of a silica surface. It's on the prepared surface, which can rebuild to a lower form. Its own record lists a doubt.", "r²SCAN+rVV10": 0.77, "CCSD(T) on a cluster": 1.08, "HSE06-D3(BJ)": 1.0, "rev-vdW-DF2": 0.79, "RPBE": 1.53, "ωB97M-V": 0.98}, {"member": "bare MgO(100)", "note": "O* + SOF₂ → O–SOF* + F*. S goes to a bridging O of the same Mg atom. The S–O bond forms before the path's start. Any barrier on the way into that adduct is unknown. Other bonds have also changed by the path's end. Another bond has changed by its saddle, so its barrier may be partly another reaction's. The gap all but closes on the way. Its path's highest saddle is another motion's."}, {"member": "bare bixbyite In₂O₃(111)", "note": "No reliable value was found."}, {"member": "bare monoclinic HfO₂(-111)", "note": "O* + SOF₂ → O–SOF* + F*. S goes to a bridging O of the same Hf atom. The S–O bond forms before the path's start. DFT relaxed the hovering gas straight into that adduct.", "r²SCAN+rVV10": -1.12, "HSE06-D3(BJ)": -0.96, "rev-vdW-DF2": -0.88, "RPBE": 0.18, "ωB97M-V": -1.0}, {"member": "bare wurtzite ZnO(10-10)", "note": "O* + SOF₂ → O–SOF* + F*. S goes to a bridging O of the same Zn atom.", "r²SCAN+rVV10": -0.53, "HSE06-D3(BJ)": -0.35, "rev-vdW-DF2": -0.36, "RPBE": 0.41, "ωB97M-V": -0.34}, {"member": "bare α-MoO₃(010)", "note": "O* + SOF₂ → O–SOF* + F*. S goes to a terminal O of the same Mo atom. HSE06-D3(BJ) is less sure here. Its own record lists a doubt.", "r²SCAN+rVV10": 1.33, "HSE06-D3(BJ)": 1.79, "rev-vdW-DF2": 1.33, "RPBE": 2.16, "ωB97M-V": 1.78}], "agreement": {"margin": 0.03, "all methods but CCSD(T) on a cluster and RPBE": {"on_each_member's_sign": {"agree": 4, "disagree": 0}, "on_each_pair's_order": {"agree": 6, "disagree": 0}}, "all methods": {"on_each_member's_sign": {"agree": 2, "disagree": 2}, "on_each_pair's_order": {"agree": 6, "disagree": 0}}, "HSE06-D3(BJ) against r²SCAN+rVV10": {"on_each_member's_sign": {"agree": 4, "disagree": 0}, "on_each_pair's_order": {"agree": 6, "disagree": 0}, "mean_difference": 0.258, "mean_absolute_difference_as_percent_of_the_mean_size": 27.5, "mean_absolute_difference_in_changes_between_members_as_percent_of_their_mean_size": 11.0}, "rev-vdW-DF2 against r²SCAN+rVV10": {"on_each_member's_sign": {"agree": 4, "disagree": 0}, "on_each_pair's_order": {"agree": 6, "disagree": 0}, "mean_difference": 0.108, "mean_absolute_difference_as_percent_of_the_mean_size": 11.5, "mean_absolute_difference_in_changes_between_members_as_percent_of_their_mean_size": 10.1}, "ωB97M-V against r²SCAN+rVV10": {"on_each_member's_sign": {"agree": 4, "disagree": 0}, "on_each_pair's_order": {"agree": 6, "disagree": 0}, "mean_difference": 0.242, "mean_absolute_difference_as_percent_of_the_mean_size": 25.9, "mean_absolute_difference_in_changes_between_members_as_percent_of_their_mean_size": 11.7}, "RPBE against r²SCAN+rVV10": {"on_each_member's_sign": {"agree": 2, "disagree": 2}, "on_each_pair's_order": {"agree": 6, "disagree": 0}, "mean_difference": 0.958, "mean_absolute_difference_as_percent_of_the_mean_size": 102.1, "mean_absolute_difference_in_changes_between_members_as_percent_of_their_mean_size": 20.0}}}, {"quantity": "the adsorption energy, in eV", "methods_and_checks": [{"for": ["amorphous SiO₂ with 1.4 free OH per nm²"], "about": "A model of a step in thermal atomic layer etching. Materials and reagents are varied systematically, so this pair needn't be a known or workable etch. A star marks what is bound to the surface. Each gas is the one written molecule, though some would condense or form dimers, as those of Al and Ga do strongly. Plane-wave PAW DFT on slabs in the DFT code, with no zero-point terms. A learned potential proposed the structures, r²SCAN+rVV10 converged them, and any other method is a single point on those. This sort of step hasn't been checked against measurements on surfaces. RPBE has no dispersion term, so can put a state that dispersion binds, as it does a large adsorbed molecule, far too high. The methods' agreement is therefore also counted without it. A value “on a cluster” is a hybrid's on the slab, corrected to the named method on a cluster that is cut from it, and so isn't independent of that hybrid's. A search with twice the effort and another seed led DFT to a highest saddle or a product over 0.1 eV lower in 8 of 28 repeated cases (by up to 1.19 eV), and to another sort of outcome in 3. On bare oxides alone, it found a lower one in 4 of 7. Products in which the halogen has also taken the site of one of the surface's O weren't sought, so the series leave out the few that turned up. "}, {"for": ["bare MgO(100)", "bare bixbyite In₂O₃(111)", "bare monoclinic HfO₂(-111)", "bare wurtzite ZnO(10-10)", "bare α-MoO₃(010)"], "about": "A model of a step in thermal atomic layer etching. Materials and reagents are varied systematically, so this pair needn't be a known or workable etch. A star marks what is bound to the surface. Each gas is the one written molecule, though some would condense or form dimers, as those of Al and Ga do strongly. Plane-wave PAW DFT on slabs in the DFT code, with no zero-point terms. A learned potential proposed the structures, r²SCAN+rVV10 converged them, and any other method is a single point on those. This sort of step hasn't been checked against measurements on surfaces. RPBE has no dispersion term, so can put a state that dispersion binds, as it does a large adsorbed molecule, far too high. The methods' agreement is therefore also counted without it. A search with twice the effort and another seed led DFT to a highest saddle or a product over 0.1 eV lower in 8 of 28 repeated cases (by up to 1.19 eV), and to another sort of outcome in 3. On bare oxides alone, it found a lower one in 4 of 7. Products in which the halogen has also taken the site of one of the surface's O weren't sought, so the series leave out the few that turned up. "}], "members": [{"member": "amorphous SiO₂ with 1.4 free OH per nm²", "note": "O* + SOF₂ → O–SOF* + F*. The reacting Si is in a strained three-membered ring, so it's probably more reactive than most of a silica surface. It's on the prepared surface, which can rebuild to a lower form. Its own record lists a doubt.", "r²SCAN+rVV10": -0.5, "CCSD(T) on a cluster": -0.48, "HSE06-D3(BJ)": -0.48, "rev-vdW-DF2": -0.4, "RPBE": 0.17, "ωB97M-V": -0.49}, {"member": "bare MgO(100)", "note": "O* + SOF₂ → O–SOF* + F*. The gas is bound as an adduct, by its S to the surface's O. A ligand has all but passed to the surface. The gap all but closes on the way. Its own record lists a doubt.", "r²SCAN+rVV10": -1.77, "HSE06-D3(BJ)": -1.77, "rev-vdW-DF2": -1.52, "RPBE": -0.74}, {"member": "bare bixbyite In₂O₃(111)", "note": "O* + SOF₂ → O–SOF* + F*. The gas is bound as an adduct, by its S to the surface's O. A ligand has all but passed to the surface. Its own record lists a doubt.", "r²SCAN+rVV10": -1.24, "HSE06-D3(BJ)": -1.13, "rev-vdW-DF2": -0.74, "RPBE": 0.24, "ωB97M-V": -1.14}, {"member": "bare monoclinic HfO₂(-111)", "note": "O* + SOF₂ → O–SOF* + F*. The gas is bound as an adduct, by its S to the surface's O.", "r²SCAN+rVV10": -1.14, "HSE06-D3(BJ)": -1.02, "rev-vdW-DF2": -0.89, "RPBE": 0.14, "ωB97M-V": -1.06}, {"member": "bare wurtzite ZnO(10-10)", "note": "O* + SOF₂ → O–SOF* + F*.", "r²SCAN+rVV10": -0.96, "HSE06-D3(BJ)": -0.91, "rev-vdW-DF2": -0.77, "RPBE": -0.15, "ωB97M-V": -0.91}, {"member": "bare α-MoO₃(010)", "note": "O* + SOF₂ → O–SOF* + F*. HSE06-D3(BJ) is less sure here. Its own record lists a doubt.", "r²SCAN+rVV10": -0.28, "HSE06-D3(BJ)": -0.2, "rev-vdW-DF2": -0.16, "RPBE": 0.3, "ωB97M-V": -0.25}], "agreement": {"margin": 0.03, "all methods but CCSD(T) on a cluster and RPBE": {"on_each_member's_sign": {"agree": 6, "disagree": 0}, "on_each_pair's_order": {"agree": 13, "disagree": 1, "too_close_to_tell": 1}}, "all methods": {"on_each_member's_sign": {"agree": 2, "disagree": 4}, "on_each_pair's_order": {"agree": 10, "disagree": 4, "too_close_to_tell": 1}}, "HSE06-D3(BJ) against r²SCAN+rVV10": {"on_each_member's_sign": {"agree": 6, "disagree": 0}, "on_each_pair's_order": {"agree": 15, "disagree": 0}, "mean_difference": 0.0633, "mean_absolute_difference_as_percent_of_the_mean_size": 6.5, "mean_absolute_difference_in_changes_between_members_as_percent_of_their_mean_size": 9.1}, "rev-vdW-DF2 against r²SCAN+rVV10": {"on_each_member's_sign": {"agree": 6, "disagree": 0}, "on_each_pair's_order": {"agree": 13, "disagree": 1, "too_close_to_tell": 1}, "mean_difference": 0.235, "mean_absolute_difference_as_percent_of_the_mean_size": 23.9, "mean_absolute_difference_in_changes_between_members_as_percent_of_their_mean_size": 24.9}, "ωB97M-V against r²SCAN+rVV10": {"on_each_member's_sign": {"agree": 5, "disagree": 0}, "on_each_pair's_order": {"agree": 10, "disagree": 0}, "mean_difference": 0.054, "mean_absolute_difference_as_percent_of_the_mean_size": 6.6, "mean_absolute_difference_in_changes_between_members_as_percent_of_their_mean_size": 9.0}, "RPBE against r²SCAN+rVV10": {"on_each_member's_sign": {"agree": 2, "disagree": 4}, "on_each_pair's_order": {"agree": 10, "disagree": 4, "too_close_to_tell": 1}, "mean_difference": 0.975, "mean_absolute_difference_as_percent_of_the_mean_size": 99.3, "mean_absolute_difference_in_changes_between_members_as_percent_of_their_mean_size": 66.5}}}, {"quantity": "the reaction energy, in eV", "methods_and_checks": [{"for": ["amorphous SiO₂ with 1.4 free OH per nm²"], "about": "A model of a step in thermal atomic layer etching. Materials and reagents are varied systematically, so this pair needn't be a known or workable etch. A star marks what is bound to the surface. Each gas is the one written molecule, though some would condense or form dimers, as those of Al and Ga do strongly. Plane-wave PAW DFT on slabs in the DFT code, with no zero-point terms. A learned potential proposed the structures, r²SCAN+rVV10 converged them, and any other method is a single point on those. This sort of step hasn't been checked against measurements on surfaces. RPBE has no dispersion term, so can put a state that dispersion binds, as it does a large adsorbed molecule, far too high. The methods' agreement is therefore also counted without it. A value “on a cluster” is a hybrid's on the slab, corrected to the named method on a cluster that is cut from it, and so isn't independent of that hybrid's. A search with twice the effort and another seed led DFT to a highest saddle or a product over 0.1 eV lower in 8 of 28 repeated cases (by up to 1.19 eV), and to another sort of outcome in 3. On bare oxides alone, it found a lower one in 4 of 7. Products in which the halogen has also taken the site of one of the surface's O weren't sought, so the series leave out the few that turned up. "}, {"for": ["bare MgO(100)", "bare bixbyite In₂O₃(111)", "bare monoclinic HfO₂(-111)", "bare wurtzite ZnO(10-10)", "bare α-MoO₃(010)"], "about": "A model of a step in thermal atomic layer etching. Materials and reagents are varied systematically, so this pair needn't be a known or workable etch. A star marks what is bound to the surface. Each gas is the one written molecule, though some would condense or form dimers, as those of Al and Ga do strongly. Plane-wave PAW DFT on slabs in the DFT code, with no zero-point terms. A learned potential proposed the structures, r²SCAN+rVV10 converged them, and any other method is a single point on those. This sort of step hasn't been checked against measurements on surfaces. RPBE has no dispersion term, so can put a state that dispersion binds, as it does a large adsorbed molecule, far too high. The methods' agreement is therefore also counted without it. A search with twice the effort and another seed led DFT to a highest saddle or a product over 0.1 eV lower in 8 of 28 repeated cases (by up to 1.19 eV), and to another sort of outcome in 3. On bare oxides alone, it found a lower one in 4 of 7. Products in which the halogen has also taken the site of one of the surface's O weren't sought, so the series leave out the few that turned up. "}], "members": [{"member": "amorphous SiO₂ with 1.4 free OH per nm²", "note": "O* + SOF₂ → O–SOF* + F*. The reacting Si is in a strained three-membered ring, so it's probably more reactive than most of a silica surface. It's on the prepared surface, which can rebuild to a lower form. It's to the product of this one path. Its own record lists a doubt.", "r²SCAN+rVV10": -1.97, "CCSD(T) on a cluster": -1.94, "HSE06-D3(BJ)": -1.94, "rev-vdW-DF2": -1.63, "RPBE": -1.04, "ωB97M-V": -1.87}, {"member": "bare MgO(100)", "note": "O* + SOF₂ → O–SOF* + F*. The gap all but closes on the way. It's to the lowest product that was found, and not the path's own. Its own record lists a doubt.", "r²SCAN+rVV10": -1.21, "HSE06-D3(BJ)": -1.24, "rev-vdW-DF2": -0.97, "RPBE": -0.26}, {"member": "bare bixbyite In₂O₃(111)", "note": "O* + SOF₂ → O–SOF* + F*. In its lowest product the halogen has also taken the site of an O, so its value isn't this step's alone."}, {"member": "bare monoclinic HfO₂(-111)", "note": "O* + SOF₂ → O–SOF* + F*. It's to the product of this one path. ", "r²SCAN+rVV10": -2.72, "HSE06-D3(BJ)": -2.7, "rev-vdW-DF2": -2.26, "RPBE": -1.21, "ωB97M-V": -2.76}, {"member": "bare wurtzite ZnO(10-10)", "note": "O* + SOF₂ → O–SOF* + F*.", "r²SCAN+rVV10": -2.21, "HSE06-D3(BJ)": -2.18, "rev-vdW-DF2": -1.86, "RPBE": -1.24, "ωB97M-V": -2.33}, {"member": "bare α-MoO₃(010)", "note": "O* + SOF₂ → O–SOF* + F*. HSE06-D3(BJ) is less sure here. Its own record lists a doubt.", "r²SCAN+rVV10": 0.27, "HSE06-D3(BJ)": 0.6, "rev-vdW-DF2": 0.46, "RPBE": 1.32, "ωB97M-V": 0.59}], "agreement": {"margin": 0.03, "all methods but CCSD(T) on a cluster and RPBE": {"on_each_member's_sign": {"agree": 5, "disagree": 0}, "on_each_pair's_order": {"agree": 10, "disagree": 0}}, "all methods": {"on_each_member's_sign": {"agree": 5, "disagree": 0}, "on_each_pair's_order": {"agree": 9, "disagree": 0, "too_close_to_tell": 1}}, "HSE06-D3(BJ) against r²SCAN+rVV10": {"on_each_member's_sign": {"agree": 5, "disagree": 0}, "on_each_pair's_order": {"agree": 10, "disagree": 0}, "mean_difference": 0.076, "mean_absolute_difference_as_percent_of_the_mean_size": 5.3, "mean_absolute_difference_in_changes_between_members_as_percent_of_their_mean_size": 10.5}, "rev-vdW-DF2 against r²SCAN+rVV10": {"on_each_member's_sign": {"agree": 5, "disagree": 0}, "on_each_pair's_order": {"agree": 10, "disagree": 0}, "mean_difference": 0.316, "mean_absolute_difference_as_percent_of_the_mean_size": 18.9, "mean_absolute_difference_in_changes_between_members_as_percent_of_their_mean_size": 9.3}, "ωB97M-V against r²SCAN+rVV10": {"on_each_member's_sign": {"agree": 4, "disagree": 0}, "on_each_pair's_order": {"agree": 6, "disagree": 0}, "mean_difference": 0.065, "mean_absolute_difference_as_percent_of_the_mean_size": 8.1, "mean_absolute_difference_in_changes_between_members_as_percent_of_their_mean_size": 15.9}, "RPBE against r²SCAN+rVV10": {"on_each_member's_sign": {"agree": 5, "disagree": 0}, "on_each_pair's_order": {"agree": 9, "disagree": 0, "too_close_to_tell": 1}, "mean_difference": 1.08, "mean_absolute_difference_as_percent_of_the_mean_size": 64.6, "mean_absolute_difference_in_changes_between_members_as_percent_of_their_mean_size": 18.1}}}]}